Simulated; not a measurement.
{"formula": "Cs2SrCd2O4", "space_group": "C2/m", "property": "band gap", "method": {"name": "HSE06, without phonons or spin–orbit coupling, but for the values that name the coupling", "program": "dft", "known_error": "In our tests on 31 oxides and halides of Zn, Cd, Ga, In, Ge, Sn or Sb, HSE06's gap was nearly always narrower than the measured one, by 0.55 eV on average."}, "notes": ["HSE06's band edges were sought on its k-mesh, at points where the ground state's bands lie at or near their edges, and where its own levels pointed to a narrower gap. So a place that symmetry doesn't fix is usually taken from those bands, and is only rough.", "Coordinates of k are in the reciprocal axes of the conventional cell."], "values": {"band_gap_eV": 2.81, "gap_type": "indirect, but nearly direct", "valence_top_at": "near k = (1, 0.27, −0.5)", "conduction_bottom_at": "Γ", "least_direct_gap_eV": 2.84, "least_direct_gap_at": "Γ", "band_gap_with_spin_orbit_eV": 2.81}, "structure": {"cell": {"a": 13.7, "b": 3.87, "c": 9.686, "beta": 131.66}, "sites": [["Cs", "4i", 0.1665, 0, 0.7686], ["Sr", "2a", 0, 0, 0], ["Cd", "4i", 0.3668, 0, 0.6347], ["O", "4i", 0.217, 0, 0.338], ["O", "4i", 0.4412, 0, 0.1097]], "relaxed_in": "r²SCAN", "starting_structure": "a guess, made by putting other elements into another crystal's structure, and relaxing or resizing it with learned potentials"}, "ground_state": {"method": "r²SCAN", "program": "dft", "energy_above_hull_meV_per_atom": 0, "band_gap_eV": 1.94, "magnetic_order": "none"}, "notes_on_the_results": {"notes": ["Spin–orbit coupling doesn't change the gap in r²SCAN on this structure, and so is taken not to change HSE06's."]}, "run_times": {"this_property": ["HSE06 single point with band energies (9 atoms, 60 k-points, bands at 5 k-points): 12 s on 16 vCPUs (AMD EPYC).", "r²SCAN+SOC single point with band energies (9 atoms, 48 k-points, with a search for the band edges over many further k-points): 9 s on 16 vCPUs (AMD EPYC).", "Together these used 5.6 vCPU-minutes.", "Of these, the runs added for a study of the band edges with spin–orbit coupling (methods run: r²SCAN+SOC) used 2.4 vCPU-minutes.", "A calculation may also rest on runs that weren't added for it."]}}